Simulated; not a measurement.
{"formula": "Cs4PaO2(CO3)3", "space_group": "C2/c", "property": "a calculation that gave no result", "of": {"calculation": "the phonons' Boltzmann equation", "settings": {"functional": "r2SCAN", "temperature": 300, "grain": 100}}, "method": {"name": "the phonons' Boltzmann equation, for the crystal as relaxed in r²SCAN", "program": "dft"}, "notes": ["The remaining notes are on the crystal's structure and ground state.", "Few compounds of Pa have been made, so a missing competing phase is likelier than usual.", "The ground state's two gaps alone don't show whether spin–orbit coupling has inverted the bands.", "By the formula's charges, its anions' p bands have holes, which r²SCAN tends to spread too far. A real crystal would probably trap those, on single anions or between two, and so have a wider gap.", "r²SCAN can choose the wrong magnetic order, or give one to a crystal that really has none."], "caution": "The crystal's structure or ground state is in some doubt; see the notes after the results.", "structure": {"cell": {"a": 11.601, "b": 9.648, "c": 13.065, "beta": 93.9}, "sites": [["Cs", "8f", 0.1084, 0.1732, 0.041], ["Cs", "8f", 0.1857, 0.3319, 0.3469], ["Pa", "4e", 0, 0.6866, 0.25], ["C", "4e", 0, 0.9871, 0.25], ["C", "8f", 0.1161, 0.4614, 0.5938], ["O", "4e", 0, 0.1173, 0.25], ["O", "8f", 0.0375, 0.086, 0.6749], ["O", "8f", 0.0627, 0.4719, 0.1631], ["O", "8f", 0.0885, 0.3301, 0.5844], ["O", "8f", 0.1498, 0.315, 0.8198], ["O", "8f", 0.1908, 0.484, 0.0418]], "relaxed_in": "r²SCAN", "starting_structure": "a guess, made by putting other elements into another crystal's structure, and relaxing or resizing it with learned potentials"}, "ground_state": {"method": "r²SCAN", "program": "dft", "energy_above_hull_meV_per_atom": 0, "magnetic_order": "ferromagnetic", "kind_of_order_is_decided_in_this_method": false}, "notes_on_the_results": {"notes": ["The conductivity isn't settled, since in 2 of the first 2 pairs of displaced supercells the electrons settled with other magnetic moments than the crystal's at rest.", "The remaining notes are on the crystal's structure and ground state.", "The magnetic order is undecided, since the lowest states are too close to rank with confidence. The spins lie 7.5 Å or more apart and hardly couple, so they would be paramagnetic at all but the lowest temperatures."]}, "run_times": {"this_calculation": ["Drawing of randomly displaced supercells: 4 s on 4 vCPUs (AMD EPYC).", "r²SCAN single point, 4 runs (spin-polarised): from 3.3 min (190 atoms, 2×2×2 k-mesh) to 4.2 min (114 atoms, 12 k-points) on 16 vCPUs, summing to 15 min.", "Together these used 4.0 vCPU-hours."]}}